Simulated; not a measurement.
{"what": "One Ar atom of 15 eV hits Si₀.₅Ge₀.₅(100)-(2×1), with one Cl on each dimer atom, along the normal, as an ion from a plasma would", "aimed_at": "point 1 of an evenly scattered sequence", "series": "Other records change one of the energy, the projectile, the angle, the aim and the surface.", "method": "Born–Oppenheimer dynamics on r²SCAN forces from plane-wave PAW DFT in VASP, at a cutoff of 400 eV, with the PAW files Si_GW, Ge_d, H_GW, Cl_h and Ar_GW, the Γ point, Gaussian smearing of 0.08 eV and no dipole correction. Our script moved the atoms by velocity Verlet, with a varying time step. The slab was relaxed in r²SCAN, to forces of 0.04 eV/Å, and starts at rest, with no thermal or zero-point motion. The Ar arrives as a neutral atom with 15 eV far from the surface, and stands for an ion that has been neutralised on its way in. The atoms at the slab's back are on weak springs, with friction and a mass of at least 16 daltons, so that they take up the shock as a deep solid would. Atoms over 6.3 Å to the side of the first contact have a weaker friction, which takes up what would have spread sideways, unless the projectile has touched them or they're off their sites. Spin-polarised states are tried as atoms come loose. They're also tried every 70 steps while a bond is broken. If a trial's state is lower, and the atom or group that gains the moment is loose, that gets the difference back as motion, having been pulled back by too high a state. Otherwise the difference is lost. Whatever comes clear of the slab is taken out of the cell, and its energy is corrected for the rest of its way by calculating it and the slab apart. The run ends 60 fs after the last atom had 1 eV or was on its way out, or at a limit of time or steps. It goes on for up to 510 fs after the hardest collision while a halogen, or a projectile heavier than He, is driven in and most of the energy is potential, since it may then rebound. If a bond has changed, an atom other than H is over 2 Å from its place, or the slab has gained or lost an atom, it's then relaxed with its back held, which is a sudden quench.", "surface": "The slab was cut from the bulk crystal, with 7 atomic layers and an H-capped back. The lowest 2 layers and their H are held. The alloy is one random arrangement, with each layer half Ge and every dimer Si–Ge, whereas Ge gathers at a real face. For this impact it was repeated sideways, to 2 times the area. The cell is Ge₅₆Si₅₆Cl₁₆H₃₂, over 245 Å², and 11.2 Å thick. Here only 64 atoms count as its back, and the rest are free.", "known_errors": "This is one trajectory, and no yield or mean. The first collision changes smoothly with the aim and the energy, but what leaves and what damage stays can change wholly with a shift of a few tenths of an Å, as a real surface's vibrations would bring. The surface is undamaged, where one under a plasma is soon disordered. The electrons stay in their ground state, so an ion's neutralisation energy and any heating of the electrons are left out. The usual cells' sizes and frictions were tested with the learned potential NEP89 and a ZBL repulsion, on 780 impacts of Ar at 25 to 75 eV on 13 surfaces, against cells of about 800 to 1,500 atoms, which for the amorphous ones were wider but no deeper. The projectile's fate was the same in 97%, and the energy that it kept differed by a mean 0.4% of the impact's. Where either cell lost an atom off its top, both lost as many in about 70%. The counts of broken bonds differed by 28% of their mean. This sort of impact hasn't been checked against measurements.", "depths": "Depths count down from the host's top, which is the highest atom of its own elements in the slab at rest, outside any loose molecule, and are negative above that. Bonds are judged by distance.", "first_atoms_near_the_line_of_flight_in_r²SCAN": [{"atom": "Cl", "depth_Å": -2.04, "off_the_line_by_Å": 0.53, "bonded_to": "1 Ge", "its_shortest_bond_Å": 2.17, "Bader_charge_e": -0.52}, {"atom": "Ge", "depth_Å": 0.01, "off_the_line_by_Å": 1.22, "bonded_to": "2 Ge, 1 Si and 1 Cl", "its_shortest_bond_Å": 2.17, "Bader_charge_e": 0.43}, {"atom": "Ge", "depth_Å": 1.21, "off_the_line_by_Å": 1.98, "bonded_to": "3 Ge and 1 Si", "its_shortest_bond_Å": 2.38, "Bader_charge_e": -0.12}, {"atom": "Si", "depth_Å": 3.93, "off_the_line_by_Å": 1.53, "bonded_to": "3 Ge and 1 Si", "its_shortest_bond_Å": 2.37, "Bader_charge_e": 0.27}], "outcome_in_r²SCAN": "The Ar is reflected, and keeps 3.56 eV (23.8% of its energy). Nothing else leaves within 336 fs. No bond is left broken or new.", "the_trajectory_in_r²SCAN": {"fs": 336, "steps": 122, "the_projectile's_greatest_depth_Å": -3.2, "its_closest_approaches_Å": {"Cl": 1.77}, "falls_to_a_lower_electronic_state": ["0.01 eV at 90 fs"], "what_came_clear": [{"what": "Ar", "through": "the top", "clear_after_fs": 153, "kinetic_energy_far_away_eV": 3.56, "degrees_from_the_normal": 50, "turned_by_degrees": 130, "cost_of_the_rest_of_its_way_when_taken_out_eV": 0.02}], "greatest_kinetic_energy_of_one_of_the_slab's_atoms_eV": {"Si": {"in_the_trajectory": 0.82, "from_a_head-on_collision_of_two_free_atoms": 14.54}, "Ge": {"in_the_trajectory": 8.91, "from_a_head-on_collision_of_two_free_atoms": 13.74}, "Cl": {"in_the_trajectory": 4.37, "from_a_head-on_collision_of_two_free_atoms": 14.95}}, "where_the_energy_is_at_the_end_eV": {"the_motion_of_all_that_left": 3.56, "the_motion_of_all_that_stayed": 3.87, "potential_energy": 6.4, "taken_up_by_friction": 1.41, "lost_in_changes_of_electronic_state": 0.01, "lost_by_the_total's_error": -0.25}, "some_steps": {"columns": ["fs", "the projectile's depth, Å", "its kinetic energy, eV", "its nearest atom, Å", "the slab's kinetic energy, eV", "the potential energy, eV"], "rows": [[1.3, -5.68, 15.01, "Cl 3.68", 0.0, -0.01], [8.9, -5.03, 14.94, "Cl 3.04", 0.0, 0.06], [16.6, -4.38, 14.08, "Cl 2.41", 0.02, 0.91], [25.0, -3.74, 9.02, "Cl 1.88", 0.7, 5.3], [29.2, -3.5, 5.08, "Cl 1.77", 2.34, 7.64], [41.7, -3.21, 2.1, "Cl 2.18", 5.01, 7.99], [60.1, -3.29, 3.53, "Cl 2.69", 8.7, 2.88], [74.8, -3.47, 3.43, "Cl 2.58", 6.62, 5.08], [92.8, -3.79, 3.24, "Cl 2.61", 4.13, 7.76], [107.8, -4.14, 3.42, "Cl 2.88", 3.51, 8.2], [137.8, -4.93, 3.57, "Cl 3.70", 4.11, 7.43], [152.8, -5.33, 3.58, "Cl 4.13", 3.69, 7.79], [194.8, null, null, null, 3.12, 8.06], [320.8, null, null, null, 3.67, 6.69]]}}, "the_hardest_collision": {"about": "The step with the greatest force on the projectile, before anything had left. Its potential energy counts from the slab at rest and the projectile far away, and is a single point in each method on r²SCAN's structures. ", "fs": 29.2, "depth_Å": -3.5, "nearest_atom": "Cl", "distance_Å": 1.77, "r²SCAN_force_eV_per_Å": 21.0, "the_projectile's_kinetic_energy_eV": 5.08, "potential_energy_eV": {"r²SCAN": 7.63, "r²SCAN+rVV10": 7.54, "PBEsol": 7.05, "RPBE": 7.8, "HSE06": 7.6}, "the_methods'_spread": "0.75 eV, which is 5% of the impact's energy"}, "starting_structure": {"about": "36 atoms at and beneath the first contact, relaxed in r²SCAN. All places are in Cartesian Å, with x and y from the aim, and z from the host's top. The line of flight crosses x = y = 0 at z = 4.03.", "cell": [[11.067, 11.067, 0.0], [-11.067, 11.067, 0.0], [0.0, 0.0, 25.2]], "r²SCAN_gap_on_these_k-points_eV": 1.31, "atoms": ["Cl -0.28 0.45 2.04", "Cl 5.23 0.29 2.00", "Cl -5.83 0.29 2.00", "Cl -0.29 -5.15 1.97", "Cl 2.46 3.15 1.93", "Cl -3.05 -2.46 1.90", "Cl -3.00 3.23 1.90", "Cl 2.50 -2.33 1.85", "Si 2.00 3.64 0.00", "Ge -0.79 0.93 -0.01", "Si -2.51 2.70 -0.02", "Si -3.53 -1.95 -0.02", "Ge -5.28 -0.21 -0.04", "Ge 5.79 -0.21 -0.04", "Ge 0.26 5.39 -0.06", "Ge 0.26 -5.68 -0.06", "Si 2.99 -2.85 -0.07", "Ge -1.72 -0.98 -1.21", "Ge -4.33 1.70 -1.21", "Ge 3.81 4.57 -1.22", "Si 1.22 -3.83 -1.25", "Ge 1.10 1.83 -1.28", "Si -1.58 4.45 -1.30", "Si -4.45 -3.69 -1.30", "Si 3.95 -1.10 -1.32", "Ge -0.21 -2.40 -2.53", "Si 2.55 0.37 -2.58", "Si -0.27 3.15 -2.77", "Ge -3.01 0.38 -2.78", "Si 1.16 -0.99 -3.93", "Ge -1.65 -3.79 -3.99", "Si 3.88 1.73 -4.02", "Si -1.61 1.77 -4.08", "Ge 1.11 4.50 -4.16", "Ge -4.44 -1.01 -4.16", "Ge -0.22 0.35 -5.36"]}, "run_times": ["r²SCAN relaxation in VASP (160 atoms): 1,441 s on 32 vCPUs (AMD EPYC).", "single points of a free atom or molecule in VASP, in several spin states (r²SCAN) (1 atoms): 32 s on 16 vCPUs (AMD EPYC).", "a leg of a r²SCAN trajectory in VASP, 3 runs (161 atoms): 5,443 to 7,403 s each on 32 vCPUs (AMD EPYC).", "single points in VASP (r²SCAN, r²SCAN+rVV10, PBEsol, RPBE), 2 runs (160 to 161 atoms): 435 to 1,151 s each on 32 vCPUs (AMD EPYC).", "single points of a free atom or molecule in VASP, in several spin states (r²SCAN, r²SCAN+rVV10, PBEsol, RPBE) (1 atoms): 54 s on 16 vCPUs (AMD EPYC).", "r²SCAN relaxation in VASP, after an impact (160 atoms): 3,373 s on 32 vCPUs (Intel Xeon).", "r²SCAN single point in VASP, with Bader's charges by critic2 (160 atoms): 455 s on 32 vCPUs (AMD EPYC).", "single points in VASP (r²SCAN, HSE06), 2 runs (160 to 161 atoms): 2,689 to 4,554 s each on 32 vCPUs (AMD EPYC).", "single points of a free atom or molecule in VASP, in several spin states (r²SCAN, HSE06) (1 atoms): 52 s on 16 vCPUs (AMD EPYC)."]}